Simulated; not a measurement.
{"subject": "Diffusion of B as an interstitial along the coincidence interface of Al-terminated θ-CuAl2(001) with O-terminated α-quartz SiO2(0001)", "series": ["Interstitials diffusing along the coincidence interface of Al-terminated θ-CuAl2(001) with O-terminated α-quartz SiO2(0001), in which the moving element changes", "Diffusion of B as an interstitial along interfaces of CuAl2 (θ phase), in which the liner or cap changes"], "method": "Plane-wave PAW r²SCAN, at a cutoff of 540 eV, with no spin–orbit coupling, zero-point energy, tunnelling or entropy. The periodic cell has 175 sites and one defect, 8.5 Å from its images. Its size is fixed, as are the atoms at its second interface, 12.2 Å away through the CuAl2 and 10.4 Å on the other side. The perfect crystal's cell has 96 sites, and meshes that are about as dense. A learned potential proposed the defect's forms and the hops between them, some of several atoms at once, from 4.5 Å into the CuAl2, where heights are negative, to 1.0 Å beyond the interface. The guest wasn't tried on the sites of the SiO2 or inside that, where it may lie lower. An optimiser of ours then relaxed on r²SCAN's forces the forms that might be lowest, and the forms and saddles of the lowest routes, aiming at 0.03 eV/Å, on 4 k-points and with a Gaussian smearing of 0.25 eV. Those runs had no spin. Hops in which atoms pass from site to site in a ring round the cell, or that take an antisite about half its width from the rest of the defect, were left out. Each relaxed hop was traced from end to end, in steps that move no atom by more than about 1 Å, so a short one may have no points but its ends and its top. No frequencies were calculated. Each energy is a single point on 22 k-points, with a search for lower electronic states, extrapolated from a smearing of 0.15 eV. There the program solves a few k-points and interpolates to the rest, and the search's trials take a coarser mesh. The other methods are such single points on r²SCAN's deciding structures, on 22 k-points, scaled to their own volume of CuAl2: PBEsol (510 eV, lengths × 1.0011) and RPBE (510 eV, lengths × 1.0199). Lengths, charges and moments are r²SCAN's. A route is a chain of hops that carries B on without end, at least partly along the named direction, and its migration barrier is its highest point over that defect's lowest form. Each migration barrier counts from the lowest state in its own cell, so where the interface binds the mover it can have a higher one than the crystal and still carry more.", "known_errors": "In random cases without a gap, a second search, twice as hard and on another potential, changed the easiest direction's value by 0.03 eV on average (2% of the mean value), and by over 0.1 eV in 4 of 32, and the other direction's by 0.02 eV on average (1% of the mean value), and by over 0.1 eV in 3 of 32. In tests, mostly of metals' grain boundaries, a new search in a cell of about twice the area changed the easiest direction's value by 0.15 eV on average (8% of the mean value), and by over 0.1 eV in 7 of 12, and the other direction's by 0.13 eV on average (6% of the mean value), and by over 0.1 eV in 3 of 11. One ordered boundary or interface at 0 K isn't a real one, which is more disordered and has many routes.", "lab_check": "This sort missed its lab check, of activation energies along wires' interfaces. Differences between liners or caps were off by 0.39 eV, or 128% of their measured size. Real liners and caps are often amorphous, and ours are crystals.", "clean_interface": {"method": "r²SCAN", "surface_cells_of_wire_and_partner": [3, 5], "angle_between_their_shortest_lattice_vectors_deg": 15.0, "wire_strain_percent": 0, "partner_principal_strains_percent": [3.5, -0.4], "wire_thickness_A": 12.2, "partner_thickness_A": 10.4, "wire_atoms_in_a_full_layer": 18, "wire_atoms_added_at_the_interface": 0, "wires_outer_layers": [{"atoms": 18, "spacing_from_the_partners_first_layer_A": 1.9}], "pairs_across_the_interface": {"Al-O": {"shortest_A": 1.76, "within_2.24_A": {"pairs_per_nm2": 16.7, "mean_A": 1.89}}, "Al-Si": {"shortest_A": 2.87}, "Cu-O": {"shortest_A": 3.07}, "Cu-Si": {"shortest_A": 4.09}}, "work_of_parting_one_layer_within_the_wire_J_m2": 2.42, "partner": "Every layer of it has distorted, by 0.38 to 1.07 Å.", "found_by": "learned potentials' searches over translations and the number of the wire's formula units, with the lowest forms relaxed in r²SCAN. The orientation and termination were chosen, and the interface was kept sharp."}, "in_the_perfect_crystal": [{"defect": "B as an interstitial", "searched": {"PET-MAD": {"starts": 27, "forms": 2, "paths": 27}, "r²SCAN": {"forms": 2, "paths": 2}}, "forms": [{"form": "A", "B": {"neighbours_A": {"Al": [2.01, 2.11, 2.11, 2.3, 2.38], "Cu": [2.34, 2.34]}, "next_atom_beyond_those_A": 3.34, "Voronoi_volume_A3": 10.2}, "over_the_lowest_form_eV": {"r²SCAN": 0.0}}, {"form": "B", "B": {"neighbours_A": {"Al": [2.07, 2.12, 2.13, 2.43, 2.44], "Cu": [2.44, 2.45, 2.45, 2.46]}, "next_atom_beyond_those_A": 3.75, "Voronoi_volume_A3": 9.9, "Bader_charge_e": -2.58}, "over_the_lowest_form_eV": {"r²SCAN": 0.23}}], "main_hops": [{"hop": 1, "between_forms": ["A", "A"], "atoms_that_move_A": [["B", 1.12]], "B_at_the_top": {"neighbours_A": {"Al": [2.02, 2.02, 2.19, 2.19], "Cu": [2.21]}, "next_atom_beyond_those_A": 2.67, "Voronoi_volume_A3": 10.4}, "top_over_its_two_ends_eV": {"r²SCAN": [0.13, 0.13]}, "top_over_the_lowest_form_eV": {"r²SCAN": 0.13}}, {"hop": 2, "between_forms": ["B", "A"], "atoms_that_move_A": [["B", 1.25]], "B_at_the_top": {"neighbours_A": {"Al": [2.11, 2.11, 2.13, 2.17], "Cu": [2.22, 2.23]}, "next_atom_beyond_those_A": 2.83, "Voronoi_volume_A3": 10.2}, "top_over_its_two_ends_eV": {"r²SCAN": [0.05, 0.28]}, "top_over_the_lowest_form_eV": {"r²SCAN": 0.28}}], "lowest_route_in_any_direction": {"hops_in_a_repeat": 6, "repeat_A": 4.8, "highest_hop": 2, "migration_barrier_eV": {"r²SCAN": 0.28, "PBEsol": 0.27, "RPBE": 0.25}}}], "at_the_interface": [{"defect": "B as an interstitial", "searched": {"PET-MAD": {"starts": 224, "forms": 124, "paths": 750}, "r²SCAN": {"forms": 7, "paths": 6, "further_tops_looked_at": 18}}, "forms": [{"form": "A", "B": {"height_A": -1.98, "neighbours_A": {"Al": [2.1, 2.18, 2.2, 2.28, 2.3], "Cu": [2.25, 2.3]}, "next_atom_beyond_those_A": 3.28, "Voronoi_volume_A3": 10.6}, "atoms_between_sites": ["B", "O"], "over_the_lowest_form_eV": {"r²SCAN": 0.0}}, {"form": "B", "B": {"height_A": -1.95, "neighbours_A": {"Al": [2.07, 2.07, 2.22, 2.25, 2.26], "Cu": [2.12]}, "next_atom_beyond_those_A": 3.15, "Voronoi_volume_A3": 11.3}, "atoms_between_sites": ["Al", "B", "O"], "host_atoms_well_off_their_sites": 2, "over_the_lowest_form_eV": {"r²SCAN": 0.27}}, {"form": "C", "B": {"height_A": -2.14, "neighbours_A": {"Al": [2.12, 2.15, 2.16, 2.32, 2.37], "Cu": [2.23, 2.28]}, "next_atom_beyond_those_A": 2.95, "Voronoi_volume_A3": 11.2}, "atoms_between_sites": ["B", "O"], "over_the_lowest_form_eV": {"r²SCAN": 0.65}}, {"form": "D", "B": {"height_A": -1.75, "neighbours_A": {"Al": [2.06, 2.07, 2.16, 2.3], "Cu": [2.09]}, "next_atom_beyond_those_A": 2.68, "Voronoi_volume_A3": 11.4}, "atoms_between_sites": ["B", "O"], "host_atoms_well_off_their_sites": 1, "over_the_lowest_form_eV": {"r²SCAN": 0.68}}, {"form": "E", "B": {"height_A": -1.13, "neighbours_A": {"Cu": [1.98], "Al": [2.01, 2.14, 2.14, 2.25]}, "next_atom_beyond_those_A": 2.97, "Voronoi_volume_A3": 12.0}, "atoms_between_sites": ["B", "O"], "host_atoms_well_off_their_sites": 1, "over_the_lowest_form_eV": {"r²SCAN": 0.77}}], "main_hops": [{"hop": 1, "between_forms": ["A", "B"], "atoms_that_move_A": [["B", 2.14], ["Al", 1.03]], "B_at_the_top": {"height_A": -1.76, "neighbours_A": {"Al": [2.11, 2.15, 2.16, 2.22]}, "next_atom_beyond_those_A": 2.56, "Voronoi_volume_A3": 12.4}, "top_over_its_two_ends_eV": {"r²SCAN": [1.02, 0.75]}, "top_over_the_lowest_form_eV": {"r²SCAN": 1.02}}, {"hop": 2, "between_forms": ["A", "D"], "atoms_that_move_A": [["B", 2.59]], "B_at_the_top": {"height_A": -1.31, "neighbours_A": {"Al": [1.99, 2.2, 2.44], "Cu": [2.07, 2.31]}, "next_atom_beyond_those_A": 2.73, "Voronoi_volume_A3": 13.7}, "top_over_its_two_ends_eV": {"r²SCAN": [1.08, 0.4]}, "top_over_the_lowest_form_eV": {"r²SCAN": 1.08}}, {"hop": 3, "between_forms": ["D", "C"], "atoms_that_move_A": [["B", 1.97]], "B_at_the_top": {"height_A": -1.87, "neighbours_A": {"Al": [2.1, 2.14, 2.2, 2.31, 2.5], "Cu": [2.37]}, "next_atom_beyond_those_A": 2.83, "Voronoi_volume_A3": 11.9}, "top_over_its_two_ends_eV": {"r²SCAN": [0.41, 0.44]}, "top_over_the_lowest_form_eV": {"r²SCAN": 1.09}}, {"hop": 4, "between_forms": ["C", "E"], "atoms_that_move_A": [["B", 2.4]], "B_at_the_top": {"height_A": -1.6, "neighbours_A": {"Al": [2.11, 2.22, 2.26], "Cu": [2.19, 2.46]}, "next_atom_beyond_those_A": 2.73, "Voronoi_volume_A3": 12.7}, "top_over_its_two_ends_eV": {"r²SCAN": [0.77, 0.66]}, "top_over_the_lowest_form_eV": {"r²SCAN": 1.43}}], "lowest_route_along_[010]": {"hops_in_a_repeat": 6, "repeat_A": {"[010]": 6.0, "[-100]": 6.0}, "highest_hop": 4, "migration_barrier_eV": {"r²SCAN": 1.43, "PBEsol": 1.12, "RPBE": 1.28}}, "lowest_route_along_[-100]": {"hops_in_a_repeat": 6, "repeat_A": {"[010]": 6.0, "[-100]": 6.0}, "highest_hop": 4, "migration_barrier_eV": {"r²SCAN": 1.43, "PBEsol": 1.12, "RPBE": 1.28}}}], "result": {"in the perfect crystal": {"migration_barrier_eV": {"r²SCAN": 0.28, "PBEsol": 0.27, "RPBE": 0.25}}, "along [010]": {"migration_barrier_eV": {"r²SCAN": 1.43, "PBEsol": 1.12, "RPBE": 1.28}}, "along [-100]": {"migration_barrier_eV": {"r²SCAN": 1.43, "PBEsol": 1.12, "RPBE": 1.28}}, "easiest_direction_less_the_perfect_crystal_eV": {"r²SCAN": 1.14, "PBEsol": 0.85, "RPBE": 1.03}, "with_the_segregation_energy_counted": {"about": "That difference plus the segregation energy is the change in the activation energy of the flux that this defect carries, while it's dilute and in equilibrium with the perfect crystal. A strongly bound one soon fills its sites, and then gains less. Another defect may carry more."}, "log10_rates": {"about": "The common logarithm of (kT/h) exp(−E/kT), per second, with that migration barrier as E. The prefactor is assumed, and entropies and correlation are left out, so it may be off by a few powers of ten. It's for a defect that is already there.", "at_100_C": {"easiest direction": {"r²SCAN": -6.4, "PBEsol": -2.2, "RPBE": -4.4, "spread": 4.2}, "perfect crystal": {"r²SCAN": 9.1, "PBEsol": 9.2, "RPBE": 9.5, "spread": 0.4}}, "at_400_C": {"easiest direction": {"r²SCAN": 2.4, "PBEsol": 4.8, "RPBE": 3.6, "spread": 2.4}, "perfect crystal": {"r²SCAN": 11.1, "PBEsol": 11.1, "RPBE": 11.3, "spread": 0.2}}}}, "structures": {"of": "B as an interstitial, at the interface, relaxed in r²SCAN", "cell_A": [[6.0007, 6.0007, 0.0], [-12.0015, 6.0007, 0.0], [0.117, 0.6609, 22.6178]], "interface_at_z_A": 11.31, "symbols": "Cu Cu Cu Cu Cu Cu Al Al Al Al Al Al Al Al Al Al Al Al Si Si Si Si Si O O O O O O O O O O Cu Cu Cu Cu Cu Cu Al Al Al Al Al Al Al Al Al Al Al Al Cu Cu Cu Cu Cu Cu Al Al Al Al Al Al Al Al Al Al Al Al Cu Cu Cu Cu Cu Cu Al Al Al Al Al Al Al Al Al Al Al Al Cu Cu Cu Cu Cu Cu Al Al Al Al Al Al Al Al Al Al Al Al O O O O O O O O O O Si Si Si Si Si O O O O O O O O O O Si Si Si Si Si O O O O O O O O O O Si Si Si Si Si O O O O O O O O O O Si Si Si Si Si O O O O O O O O O O B", "lowest_form_A": [[-5.81, 2.96, 0.87], [-3.74, 4.12, 1.24], [-5.97, 8.11, 0.37], [-9.64, 8.01, 22.04], [0.27, 1.27, 0.82], [2.13, 6.31, 22.44], [-5.55, 5.51, 0.09], [-1.92, 8.59, 21.19], [-2.03, 5.48, 22.26], [-4.16, 9.25, 1.24], [-5.25, 11.64, 22.08], [-7.88, 6.96, 1.01], [-7.92, 4.22, 0.27], [0.62, 3.66, 0.05], [-0.19, 6.17, 0.82], [4.25, 6.04, 0.82], [3.24, 3.54, 0.2], [-3.19, 2.9, 22.27], [-8.95, 5.58, 20.03], [0.97, 8.28, 19.82], [-7.19, 10.13, 20.23], [-3.84, 6.82, 20.08], [-0.74, 3.49, 20.2], [-2.27, 10.51, 21.09], [2.0, 7.92, 21.02], [-5.87, 10.19, 21.18], [-2.44, 6.66, 20.94], [0.51, 3.32, 21.2], [-0.46, 8.73, 20.32], [-8.46, 9.69, 21.11], [-5.09, 6.61, 21.02], [-2.03, 3.93, 21.16], [-10.15, 6.34, 20.8], [-4.2, 6.75, 1.76], [-2.0, 7.81, 1.09], [-9.87, 5.68, 1.39], [-7.13, 9.72, 1.93], [1.94, 7.05, 1.8], [-1.13, 3.61, 1.75], [-3.0, 8.57, 3.33], [-5.2, 4.75, 3.1], [-0.21, 7.71, 3.11], [-8.08, 5.73, 3.28], [2.78, 2.86, 3.23], [-5.01, 10.54, 3.38], [-6.14, 7.69, 3.09], [3.85, 5.68, 3.35], [-3.17, 2.84, 3.26], [0.87, 4.78, 2.97], [-0.21, 1.67, 3.16], [-2.22, 5.66, 2.86], [-7.1, 3.71, 4.23], [-4.15, 6.67, 4.32], [-7.11, 9.67, 4.38], [-10.15, 6.72, 4.2], [-1.09, 3.74, 4.25], [1.84, 6.74, 4.26], [-6.16, 5.75, 5.48], [-2.09, 7.58, 5.57], [-3.12, 4.69, 5.46], [-5.11, 8.71, 5.58], [-6.18, 11.77, 5.53], [-8.11, 7.66, 5.52], [-3.19, 10.63, 5.52], [0.95, 2.72, 5.5], [-0.16, 5.75, 5.41], [-2.07, 1.68, 5.49], [2.8, 4.64, 5.58], [-5.06, 2.79, 5.46], [-4.15, 6.68, 6.76], [-1.13, 9.67, 6.6], [-10.12, 6.69, 6.72], [-7.16, 9.68, 6.8], [1.88, 6.75, 6.7], [-1.08, 3.69, 6.64], [-3.23, 8.77, 7.91], [-5.03, 4.6, 7.83], [-0.21, 7.53, 7.7], [-7.92, 5.78, 7.71], [-9.18, 8.72, 8.04], [-5.2, 10.66, 7.88], [-6.1, 7.82, 8.05], [3.88, 5.72, 7.88], [-3.09, 2.74, 7.85], [0.87, 4.74, 7.87], [-0.12, 1.58, 7.98], [-2.18, 5.62, 7.94], [-1.05, 9.55, 8.91], [-4.18, 6.77, 9.25], [-7.34, 9.82, 9.5], [-9.99, 6.37, 9.12], [-1.09, 3.64, 9.01], [2.04, 6.78, 9.24], [-5.92, 5.37, 10.26], [-1.9, 7.49, 9.97], [-1.57, 5.11, 10.88], [-5.5, 8.05, 10.93], [-5.51, 11.03, 10.62], [-7.91, 7.31, 10.05], [-8.52, 4.71, 10.25], [-10.39, 7.61, 11.11], [0.81, 3.85, 10.49], [-2.35, 2.39, 10.57], [3.35, 5.48, 11.02], [0.72, 8.6, 10.14], [-2.34, 10.16, 11.92], [2.44, 5.43, 12.49], [-6.23, 7.63, 12.51], [-2.67, 3.88, 11.8], [-11.34, 6.33, 12.0], [-5.22, 3.96, 11.43], [4.24, 7.05, 11.7], [-4.81, 9.63, 11.63], [-0.02, 4.91, 11.82], [-8.71, 7.57, 11.76], [-4.09, 4.12, 12.61], [-0.64, 0.78, 12.89], [-3.58, 9.63, 12.76], [0.96, 5.4, 13.05], [-7.72, 7.75, 13.05], [-3.89, 10.64, 13.98], [0.38, 6.81, 13.62], [-8.07, 9.19, 13.69], [-4.21, 5.61, 13.2], [-0.39, 2.12, 13.7], [-4.24, 3.03, 13.77], [5.07, 5.54, 13.85], [-3.4, 8.12, 13.31], [0.95, 4.31, 14.24], [-8.11, 6.64, 14.14], [-8.92, 5.51, 14.93], [1.03, 7.88, 14.66], [-7.43, 10.26, 14.7], [-3.8, 6.82, 14.19], [0.0, 3.18, 14.86], [-7.82, 4.51, 15.55], [2.13, 7.08, 15.53], [-6.22, 9.52, 15.48], [-2.5, 6.3, 14.99], [0.78, 2.44, 16.05], [-0.08, 8.55, 15.62], [3.51, 4.78, 15.77], [-4.97, 7.18, 15.25], [-1.35, 3.9, 15.35], [-9.87, 6.16, 16.04], [-0.89, 9.63, 16.51], [2.71, 5.95, 16.54], [-5.65, 8.24, 16.27], [-2.02, 5.18, 16.06], [-10.5, 7.32, 16.96], [-1.9, 8.9, 17.56], [1.53, 5.17, 17.32], [-6.83, 7.45, 17.07], [-3.3, 4.54, 16.79], [-11.64, 6.66, 17.89], [-5.87, 4.6, 17.3], [3.74, 6.76, 17.48], [-4.52, 8.78, 17.29], [-0.97, 5.94, 17.03], [-9.32, 8.02, 17.82], [-4.39, 4.65, 17.96], [4.91, 6.8, 18.59], [-3.33, 9.22, 18.25], [0.22, 5.71, 18.11], [-7.79, 7.8, 18.34], [-3.45, 10.75, 18.72], [0.73, 7.05, 18.79], [-7.1, 9.11, 18.97], [-4.05, 6.06, 18.68], [-1.16, 2.19, 19.38], [-4.26, 3.45, 19.0], [4.64, 5.62, 19.63], [-3.42, 8.39, 19.69], [-0.39, 4.68, 19.17], [-7.84, 6.62, 19.46], [2.5, 4.58, 9.33]], "top_of_the_easiest_route_A": [[-5.81, 2.96, 0.87], [-3.74, 4.12, 1.24], [-5.97, 8.11, 0.37], [-9.64, 8.01, 22.04], [0.27, 1.27, 0.82], [2.13, 6.31, 22.44], [-5.55, 5.51, 0.09], [-1.92, 8.59, 21.19], [-2.03, 5.48, 22.26], [-4.16, 9.25, 1.24], [-5.25, 11.64, 22.08], [-7.88, 6.96, 1.01], [-7.92, 4.22, 0.27], [0.62, 3.66, 0.05], [-0.19, 6.17, 0.82], [4.25, 6.04, 0.82], [3.24, 3.54, 0.2], [-3.19, 2.9, 22.27], [-8.95, 5.58, 20.03], [0.97, 8.28, 19.82], [-7.19, 10.13, 20.23], [-3.84, 6.82, 20.08], [-0.74, 3.49, 20.2], [-2.27, 10.51, 21.09], [2.0, 7.92, 21.02], [-5.87, 10.19, 21.18], [-2.44, 6.66, 20.94], [0.51, 3.32, 21.2], [-0.46, 8.73, 20.32], [-8.46, 9.69, 21.11], [-5.09, 6.61, 21.02], [-2.03, 3.93, 21.16], [-10.15, 6.34, 20.8], [-4.21, 6.75, 1.76], [-2.0, 7.8, 1.09], [-9.88, 5.68, 1.41], [-7.14, 9.72, 1.94], [1.92, 7.04, 1.82], [-1.15, 3.62, 1.74], [-3.0, 8.56, 3.33], [-5.22, 4.77, 3.09], [-0.22, 7.72, 3.12], [-8.09, 5.75, 3.3], [2.78, 2.86, 3.17], [-5.04, 10.5, 3.39], [-6.15, 7.71, 3.11], [3.77, 5.65, 3.33], [-3.2, 2.85, 3.26], [0.87, 4.8, 2.97], [-0.31, 1.64, 3.14], [-2.24, 5.68, 2.85], [-7.11, 3.74, 4.24], [-4.17, 6.68, 4.34], [-7.15, 9.7, 4.42], [-10.2, 6.73, 4.13], [-1.12, 3.78, 4.21], [1.82, 6.77, 4.31], [-6.19, 5.78, 5.5], [-2.11, 7.62, 5.58], [-3.14, 4.72, 5.47], [-5.15, 8.72, 5.61], [-6.22, 11.77, 5.53], [-8.15, 7.69, 5.51], [-3.22, 10.63, 5.52], [0.95, 2.79, 5.37], [-0.17, 5.79, 5.44], [-2.1, 1.71, 5.5], [2.77, 4.68, 5.65], [-5.08, 2.81, 5.5], [-4.17, 6.71, 6.78], [-1.14, 9.71, 6.62], [-10.14, 6.68, 6.66], [-7.21, 9.74, 6.86], [1.89, 6.77, 6.76], [-1.1, 3.77, 6.59], [-3.25, 8.76, 7.91], [-5.12, 4.68, 7.88], [-0.24, 7.57, 7.75], [-8.03, 5.82, 7.72], [-9.27, 8.74, 7.97], [-5.15, 10.61, 7.89], [-6.16, 7.78, 8.05], [3.93, 5.84, 8.04], [-3.17, 2.88, 7.82], [0.89, 4.79, 7.91], [-0.1, 1.71, 7.61], [-2.17, 5.63, 7.97], [-1.16, 9.64, 8.93], [-4.23, 6.77, 9.29], [-7.25, 9.75, 9.41], [-10.23, 6.52, 9.12], [-1.05, 3.59, 8.99], [2.04, 6.96, 9.24], [-6.07, 5.43, 10.29], [-1.96, 7.54, 9.98], [-1.75, 5.08, 10.78], [-5.63, 8.15, 10.9], [-5.68, 11.18, 10.65], [-8.1, 7.44, 10.07], [-8.71, 4.81, 10.22], [-10.62, 7.66, 11.18], [0.84, 4.04, 10.52], [-2.26, 2.21, 10.65], [3.45, 5.55, 10.76], [0.65, 8.69, 10.14], [-2.49, 10.24, 11.87], [2.07, 5.04, 11.8], [-6.37, 7.64, 12.46], [-2.75, 3.8, 11.71], [-11.46, 6.34, 12.17], [-5.32, 4.0, 11.47], [3.94, 6.92, 12.07], [-4.96, 9.71, 11.67], [-0.32, 4.87, 11.86], [-8.9, 7.65, 11.79], [-4.12, 4.12, 12.58], [-0.76, 0.76, 13.06], [-3.69, 9.67, 12.75], [0.87, 5.34, 12.87], [-7.85, 7.81, 13.04], [-3.93, 10.63, 14.02], [0.58, 6.83, 13.44], [-8.11, 9.27, 13.69], [-4.16, 5.62, 13.14], [-0.46, 2.17, 13.74], [-4.21, 3.07, 13.8], [5.04, 5.6, 14.13], [-3.47, 8.15, 13.27], [1.03, 4.32, 14.1], [-8.21, 6.7, 14.15], [-8.92, 5.5, 14.93], [1.09, 7.86, 14.6], [-7.46, 10.23, 14.81], [-3.79, 6.83, 14.16], [0.09, 3.23, 14.84], [-7.76, 4.51, 15.45], [2.15, 7.03, 15.48], [-6.25, 9.44, 15.51], [-2.47, 6.33, 14.96], [0.93, 2.45, 15.95], [-0.08, 8.47, 15.54], [3.46, 4.68, 15.9], [-4.96, 7.13, 15.24], [-1.18, 4.01, 15.42], [-9.82, 6.1, 16.11], [-0.87, 9.6, 16.42], [2.68, 5.92, 16.55], [-5.63, 8.17, 16.29], [-1.99, 5.25, 16.07], [-10.47, 7.32, 16.94], [-1.89, 8.93, 17.5], [1.44, 5.18, 17.28], [-6.79, 7.39, 17.11], [-3.26, 4.55, 16.77], [-11.67, 6.73, 17.83], [-5.82, 4.55, 17.21], [3.69, 6.76, 17.5], [-4.5, 8.75, 17.28], [-1.04, 6.06, 17.09], [-9.29, 8.01, 17.83], [-4.37, 4.64, 17.93], [4.89, 6.81, 18.57], [-3.31, 9.21, 18.23], [0.17, 5.73, 18.12], [-7.77, 7.78, 18.36], [-3.45, 10.74, 18.72], [0.74, 7.04, 18.82], [-7.09, 9.1, 18.98], [-4.06, 6.04, 18.69], [-1.17, 2.19, 19.39], [-4.26, 3.44, 18.98], [4.67, 5.61, 19.61], [-3.39, 8.38, 19.67], [-0.42, 4.67, 19.16], [-7.83, 6.62, 19.48], [5.68, 7.65, 9.71]]}, "notes_on_the_results": {"doubts": ["For B as an interstitial, at the interface: its lowest form also has O of the clean cell over 0.7 Å from any site, as when the guest pushes an atom aside or takes its place, or the other material flexes."]}, "run_times": ["search for forms and paths on the learned potential PET-MAD (176 atoms): 8,077 s on 16 vCPUs (AMD EPYC).", "r²SCAN relaxations of forms, paths and saddles in the DFT code, 6 runs (176 atoms): 23 to 146 s each on one H100.", "force constants on the learned potential PET-MAD, from which DFT's optimiser starts, 5 runs (176 atoms): 67 to 168 s each on 8 vCPUs (AMD EPYC, Intel Xeon).", "search for forms and paths on the learned potential PET-MAD, 7 runs (97 to 176 atoms): 3 to 521 s each on 8 vCPUs (AMD EPYC, Intel Xeon).", "r²SCAN single point, with a search for lower electronic states, in the DFT code, 9 runs (176 atoms): 36 to 48 s each on one H100.", "PBEsol stresses of the perfect crystal, for its lattice, in the DFT code (6 atoms): 51 s on 16 vCPUs (AMD EPYC).", "PBEsol single point, with a search for lower electronic states, in the DFT code, 2 runs (176 atoms): 22 to 31 s each on one H100.", "RPBE stresses of the perfect crystal, for its lattice, in the DFT code (6 atoms): 49 s on 16 vCPUs (AMD EPYC).", "RPBE single point, with a search for lower electronic states, in the DFT code, 2 runs (176 atoms): 26 to 29 s each on one H100.", "r²SCAN single point, with a search for lower electronic states, in the DFT code (175 atoms): 35 s on one H200.", "PBEsol single point, with a search for lower electronic states, in the DFT code (175 atoms): 23 s on one H200.", "RPBE single point, with a search for lower electronic states, in the DFT code (175 atoms): 29 s on one H200.", "r²SCAN relaxations of forms, paths and saddles in the DFT code, 4 runs (97 atoms): 187 to 405 s each on 8 vCPUs (AMD EPYC 9755).", "r²SCAN single point, with a search for lower electronic states, in the DFT code, 5 runs (96 to 97 atoms): 457 to 611 s each on 8 vCPUs (AMD EPYC, AMD EPYC 9755).", "PBEsol single point, with a search for lower electronic states, in the DFT code, 3 runs (96 to 97 atoms): 213 to 347 s each on 8 vCPUs (AMD EPYC 9755, Intel Xeon).", "RPBE single point, with a search for lower electronic states, in the DFT code, 3 runs (96 to 97 atoms): 228 to 378 s each on 8 vCPUs (AMD EPYC 9755, Intel Xeon)."]}